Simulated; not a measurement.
{"property": "binding of a point defect to a dislocation", "host": "Ta", "host_structure": "bcc", "dislocation": "1/2⟨111⟩ 71° mixed dislocation", "burgers_vector": "1/2⟨111⟩, 2.84 Å long", "line": "⟨111⟩", "glide_plane": "{110}", "defect": "S in place of Ta", "series": ["Substitutes for Ta, and its vacancy, at the 1/2⟨111⟩ 71° mixed dislocation in Ta, by defect", "S in place of Ta at the dislocations of Ta, by dislocation", "Substitutional S at the 1/2⟨111⟩ 71° mixed dislocation in bcc elements, by host"], "definition": "The defect's energy in the perfect crystal less that at its best place found at the core, each over the same cell without it, so that a positive value means attraction. The defect is defined by the atoms added and removed, and may take any shape.", "cell": "A periodic cell of 414 atoms, 8.5 Å long along the line, has two straight dislocations of opposite sign. Each lies 19 Å from the nearest other, and the cell was strained to cancel its mean normal stresses across the line, which leaves shear stresses of up to 0.2 GPa. One dislocation takes the defect.", "method": "Plane-wave PAW DFT in our DFT code, at 0 K, with no vibrations or spin–orbit coupling. Every run has a cutoff of 330 eV (the middle of its fade, and below the program's default for many elements), with our DFT code's larger frozen core for Ta, and Gaussian smearing of 0.25 eV. PBEsol relaxed the structures, at its own lattice. The values in r²SCAN and RPBE are single points on those, scaled to each one's own volume. Each supercell's energy follows our DFT code's search for lower electronic states, magnetic ones included. The reference is a perfect supercell of 216 atoms with the same length along the line. Forces are under 0.02 eV/Å, with the atoms over 11 Å across the line from the defect held, on a 1×1×2 k-mesh that is shifted by a quarter step. Half-shifted meshes of 2×2×7 and 3×3×7 in the two cells, run from the same moments with no new search, change PBEsol's binding by -0.04 eV, which is added to each method's value. They also decide between places within 0.08 eV.", "search": "At the core the learned potential PET-MAD made 33 relaxations, from unlike sites and from random leaps. DFT relaxed 5 structures: the lowest of those and some sites picked for their strain or bonding. The perfect crystal was searched likewise, with 2 in DFT.", "known_errors": "This kind of calculation narrowly missed its check against measurements. r²SCAN gave 9 of 13 bindings within a factor of 1.5 (median error 18%), while H in Al, N in Fe, O in Ta and Ag in Al were 36 to 70% too weak. Differences between like cases had 13 of 16 signs right, but a median error of 53%, where 50% was allowed. That covers only the hosts Al, Fe, Ni, Cu, Ag, Ta and W. In a test with embedded-atom potentials, this cell bound a vacancy 14% more strongly in W and 15% more strongly in Fe than a cell over twice as wide. In 5 DFT repeats, a line at least half as long again changed the binding by 0.015 eV (3%) on average. In 11 random cases, a search twice as wide and from another seed changed none by over 0.03 eV (3%). On nine bindings in Al, Cu, Mo and W, eight of them in smaller cells, r²SCAN in VASP differed by 0.012 eV (2%) on average, and by at most 0.035 eV (9%). On 27 in Al, Nb and Ta it differed by 0.029 eV (4%) on average, and most for Fe, whose moments differed too: by 0.12 eV (14%) in Ta, and by 0.23 eV in Nb, where our DFT code found no binding. In 58 tests of r²SCAN, PBEsol and RPBE on small cells, these settings gave forces within 0.5% of those at 600 eV with the default cores.", "binding_energy_eV": {"PBEsol": 1.79, "r²SCAN": 1.85, "RPBE": 1.69}, "agreement": "All find attraction. They span 0.16 eV, or 9% of their mean size.", "by_place": {"about": "PBEsol's binding at each unlike place that it relaxed, on the relaxations' mesh, plus the finer meshes' change of the best place's binding. So the other rows can be 0.1 eV off.", "columns": ["x from the core's middle (Å)", "y", "the clean site's volume (% over the crystal's)", "nearest atoms", "binding (eV)"], "rows": [[-0.9, -0.1, -4.4, "7 Ta at 2.44–2.98 Å", 1.79], [1.0, -0.1, -4.3, "7 Ta at 2.44–2.99 Å", 1.79], [-1.9, 2.3, 9.8, "6 Ta at 2.52–2.75 Å", 0.45], [-2.4, -12.8, -0.2, "5 Ta at 2.52–2.66 Å", 0.04, "between the dislocations"]]}, "structures_in_PBEsol": {"about": "Of the main states. Atoms are given in Å from the guest, with z along the line, and at the core y normal to {110}. The crystal's nearest neighbours are 2.84 Å apart. A Löwdin charge depends on its basis, and suits only a comparison of the two places.", "clean_core": {"atoms_unlike_the_crystal's_by_common_neighbour_analysis_in_2.84_ang_of_line": {"other": 4}}, "at_the_core": {"ang_from_the_core's_middle": 0.9, "side": "the extra half-plane's (compressed)", "clean_site's_Voronoi_volume_percent_over_the_crystal's": -4.4, "nearest_atoms": "7 Ta at 2.44–2.98 Å", "ang_off_its_site": 0.64, "host_atoms_that_moved_over_0.3_bonds": 0, "Lowdin_charge_e": 0.09, "moment_added_to_the_cell_muB": 0.0, "atoms": ["S 0.00 0.00 0.00", "Ta 1.97 -0.45 1.38", "Ta -2.43 -0.31 -0.37", "Ta -0.61 2.06 -1.26", "Ta -0.25 -0.50 -2.51", "Ta -0.53 1.94 1.62", "Ta 2.10 -0.41 -1.45", "Ta 0.85 -2.81 -0.50", "Ta -0.29 -0.55 3.08", "Ta 2.58 2.05 0.08", "Ta -1.58 -2.76 1.42", "Ta -1.64 -2.85 -1.47", "Ta -2.74 -0.27 2.42", "Ta 0.96 -2.95 2.35", "Ta -3.46 2.11 0.67", "Ta -2.67 -0.28 -3.28", "Ta 2.48 2.02 -2.79"]}, "in_the_perfect_crystal": {"nearest_atoms": "5 Ta at 2.52–2.64 Å", "ang_off_its_site": 0.7, "host_atoms_that_moved_over_0.3_bonds": 0, "Lowdin_charge_e": -0.01, "moment_added_to_the_cell_muB": 0.0, "atoms": ["S 0.00 0.00 0.00", "Ta -0.80 -2.33 0.53", "Ta 0.56 0.01 2.46", "Ta -0.79 2.34 0.52", "Ta -2.13 0.02 -1.38", "Ta -2.17 0.01 1.51", "Ta 3.18 0.01 0.46", "Ta 1.88 -2.23 -1.37", "Ta 0.59 0.01 -3.19", "Ta 1.89 2.27 -1.38", "Ta 1.91 -2.34 1.50", "Ta 1.91 2.37 1.50", "Ta -0.81 -2.34 -2.35", "Ta -0.80 2.38 -2.36", "Ta 3.32 0.02 -2.39", "Ta -0.78 -2.30 3.37", "Ta -0.77 2.33 3.36", "Ta -3.46 -2.31 -0.43", "Ta -3.46 2.34 -0.43"]}}, "run_times": ["PBEsol relaxation of the host alone in the dipole's cell, with a search for lower electronic states, in our DFT code (414 atoms): 94 s on one H200.", "a search of a defect's sites and shapes, with the learned potential PET-MAD, 2 runs (216 to 414 atoms): 91 to 173 s each on 16 vCPUs (AMD EPYC).", "PBEsol relaxation of the defect in the dipole's cell, with a search for lower electronic states, in our DFT code, 5 runs (414 atoms): 91 to 99 s each on one H100.", "PBEsol single point of the host alone in the dipole's cell, on a finer mesh, in our DFT code (414 atoms): 33 s on one H200.", "PBEsol single point of the defect in the dipole's cell, on a finer mesh, in our DFT code, 2 runs (414 atoms): 30 s each on one H100.", "r²SCAN single point of the defect in the dipole's cell, with a search for lower electronic states, in our DFT code (414 atoms): 121 s on one H100.", "r²SCAN single point of the host alone in the dipole's cell, with a search for lower electronic states, in our DFT code (414 atoms): 128 s on one H100.", "RPBE single point of the defect in the dipole's cell, with a search for lower electronic states, in our DFT code (414 atoms): 69 s on one H100.", "RPBE single point of the host alone in the dipole's cell, with a search for lower electronic states, in our DFT code (414 atoms): 69 s on one H200.", "PBEsol relaxation of the host alone in the perfect supercell, with a search for lower electronic states, in our DFT code (216 atoms): 680 s on 16 vCPUs (AMD EPYC).", "PBEsol relaxation of the defect in the perfect supercell, with a search for lower electronic states, in our DFT code, 2 runs (216 atoms): 29 to 32 s each on one H100.", "PBEsol single point of the host alone in the perfect supercell, on a finer mesh, in our DFT code (216 atoms): 20 s on one H200.", "PBEsol single point of the defect in the perfect supercell, on a finer mesh, in our DFT code (216 atoms): 19 s on one H100.", "r²SCAN single point of the defect in the perfect supercell, with a search for lower electronic states, in our DFT code (216 atoms): 40 s on one H100.", "r²SCAN single point of the host alone in the perfect supercell, with a search for lower electronic states, in our DFT code (216 atoms): 1,587 s on 16 vCPUs (AMD EPYC).", "RPBE single point of the defect in the perfect supercell, with a search for lower electronic states, in our DFT code (216 atoms): 25 s on one H100.", "RPBE single point of the host alone in the perfect supercell, with a search for lower electronic states, in our DFT code (216 atoms): 688 s on 16 vCPUs (AMD EPYC)."]}